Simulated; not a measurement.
{"title": "Diffusion of O through Ir, as an interstitial", "series": ["Light impurities in Ir, between the sites", "O in elemental metals, between the sites"], "method": "Plane-wave PAW DFT in VASP 6.6.1, in a neutral periodic cell of the ideal crystal, of fixed size, with no spin–orbit coupling. The supercells have no spin, though PBEsol tested the guest's main structures for a moment. The learned potentials PET-OMat-S 1.0 and PET-MAD-S 1.6 proposed structures and shaped the optimiser's steps, and give none of the values. r²SCAN relaxed them with quicker settings: a coarse 2×2×2 k-mesh, a smearing of 0.2 eV, a cutoff of 400 eV, and softer PAW datasets, some with fewer semicore shells. Those also gave the guest's force constants, by central differences with the host held still. Its final energies are single points at 500 eV, with the recommended or harder datasets, on a 5×5×5 mesh in the coarse mesh's density (Harris's energy), extrapolated from a smearing of 0.1 eV to none. For those each structure was given any symmetry that it had within 0.1 Å, and stretched to those datasets' lattice, which was relaxed at 800 eV. r²SCAN+rVV10, PBEsol and RPBE gave single points at those structures on the coarse mesh, stretched to each one's own lattice (for r²SCAN+rVV10 only to first order, by the pressure), and take r²SCAN's correction for the mesh and its force constants. Each relaxed its own gases and elements.", "search": "Between them the potentials found 6 forms and tried 59 paths. r²SCAN's runs on those that could matter numbered 7 for single points, 2 for relaxations and 3 for searches for saddles. Each new saddle that converged was followed down to its ends. Twenty random cases were searched again, harder and from another seed but with the same potentials. They gave no path that was over 0.02 eV (1%) lower. The guest may push out a host atom that stays near, but the crystal has no other defect. In a real film, grain boundaries are often much faster than the lattice.", "definitions": "A migration barrier is the highest saddle of the lowest path found on which the guest can travel without end in those directions, over its lowest form. Directions are on the conventional cell's three axes. The diffusivity is a lone interstitial's, from harmonic transition-state theory for each hop found, summed over the crystal's network of them. It counts only the guest's own vibrations, and leaves out the host's, tunnelling, recrossing, expansion, melting and changes of phase. The theory fails where a barrier is under a few kT, and an error of 0.1 eV is 0.75 decades at 400 °C. The activation energy and D₀ are those of the tangent to ln D against 1/kT. The permeability is the interstitials' steady flux times a film's thickness, with 1 bar of each named gas on one side and no guest on the other. It assumes a dilute solution, surfaces in equilibrium with the gases, and that no compound of the guest forms, so under a reactive gas it's only a coefficient, to be scaled down to the guest's real activity. A relaxation volume is the defect's swelling of the crystal at a fixed shape: the rise in the cell's pressure times its volume, over the bulk modulus for an even scaling of the perfect crystal. A free crystal's can differ much where the crystal is anisotropic or its atoms shift under pressure, and a small one even in sign. The strain energy is roughly what the even swelling would release, and hasn't been taken off.", "known_errors": "The main method was set against measurements of B, C, N or O in metals, few of which are the metals of chips: 17 activation energies were off by 11% on average (0.16 eV, at worst 0.59, and 8 too high), and their changes between hosts by 43%, with the right sign in 26 of the 27 large ones; 14 diffusivities were off by 1.3 decades on average (at worst 2.8, and 2 too high). That missed our marks for the diffusivities. Any other quantity here is unchecked. In tests, a still finer mesh moved barriers by up to 0.04 eV (3%) in eight cases, harder datasets at 600 eV by up to 0.01 eV (1%) in six, and a self-consistent density by as much in five. The fine mesh's own correction can be 0.2 eV (about 10%), so the path that the coarse one chose may not be quite the lowest. The cell's size wasn't tested. Relaxation volumes come from the coarse mesh, and were up to 12% off for five interstitials, and probably about 20% for copper's vacancy, though one doubtful test gave 50%. A hop that seemed to lie well under the highest had only one single point, which can miss its top.", "host": {"name": "Ir", "structure": "face-centred cubic", "space_group": "Fm-3m (225)", "r²SCAN lattice constants, Å": [3.853, 3.853, 3.853], "r²SCAN bulk modulus, under a uniform stretch with no relaxation, GPa": 378, "supercell": "108 sites, about 12 Å or more from their images"}, "traps": "In r²SCAN, a vacancy binds this guest by 2.00 eV. With vacancies in equilibrium, r²SCAN has only about 10^-4 of the guests as interstitials at 400 °C. So a measured diffusivity would be that much lower, unless the guest moves faster with vacancies, which wasn't calculated. Such traps lower the effective diffusivity, but not the steady permeation by interstitials.", "values": {"migration barrier in all three dimensions, eV": {"static": {"r²SCAN": 2.54, "r²SCAN+rVV10": 2.55, "PBEsol": 2.36, "RPBE": 2.22}, "with zero-point energies": {"r²SCAN": 2.49, "r²SCAN+rVV10": 2.5, "PBEsol": 2.31, "RPBE": 2.17}}, "agreement": "r²SCAN, r²SCAN+rVV10, PBEsol and RPBE put the lowest static barrier from 2.22 to 2.55 eV, a spread of 13% of r²SCAN's value.", "diffusivity": {"log₁₀ D, with D in m²/s": {"100 °C": {"r²SCAN": -40.2, "r²SCAN+rVV10": -40.3, "PBEsol": -37.8, "RPBE": -35.9}, "400 °C": {"r²SCAN": -25.0, "r²SCAN+rVV10": -25.1, "PBEsol": -23.7, "RPBE": -22.6}, "800 °C": {"r²SCAN": -18.0, "r²SCAN+rVV10": -18.0, "PBEsol": -17.1, "RPBE": -16.5}}, "activation energy at 400 °C, eV": {"r²SCAN": 2.53, "r²SCAN+rVV10": 2.54, "PBEsol": 2.35, "RPBE": 2.21}, "log₁₀ D₀ at 400 °C, with D₀ in m²/s": {"r²SCAN": -6.1, "r²SCAN+rVV10": -6.1, "PBEsol": -6.1, "RPBE": -6.1}}, "log₁₀ of the permeability, in atoms m⁻¹ s⁻¹": {"under O₂": {"100 °C": {"r²SCAN": -46.8, "r²SCAN+rVV10": -46.5, "PBEsol": -46.6, "RPBE": -47.4}, "400 °C": {"r²SCAN": -18.0, "r²SCAN+rVV10": -17.8, "PBEsol": -17.8, "RPBE": -18.3}, "800 °C": {"r²SCAN": -4.5, "r²SCAN+rVV10": -4.4, "PBEsol": -4.5, "RPBE": -4.8}}, "under H₂O and H₂": {"100 °C": {"r²SCAN": -75.1, "r²SCAN+rVV10": -74.8, "PBEsol": -76.9, "RPBE": -74.2}, "400 °C": {"r²SCAN": -32.5, "r²SCAN+rVV10": -32.3, "PBEsol": -33.5, "RPBE": -32.0}, "800 °C": {"r²SCAN": -12.6, "r²SCAN+rVV10": -12.5, "PBEsol": -13.2, "RPBE": -12.3}}}}, "the lowest form, in r²SCAN": {"form": "The guest lies 1.67 Å from the nearest site, which is one of Ir.", "guest's nearest atoms' distances, Å": {"Ir": [1.95, 1.95, 1.95, 1.95]}, "guest's Bader charge, e": -0.89, "guest's Bader volume, Å³": 6.9, "quanta of the guest's vibrations, meV": [84, 84, 84], "relaxation volume, Å³": 12.1, "strain energy of the fixed cell, eV": 0.11, "atoms around the guest (x y z from it, Å)": "Ir 1.12 1.12 1.12; Ir -1.12 -1.12 1.12; Ir 1.12 -1.12 -1.12; Ir -1.12 1.12 -1.12; Ir 0.96 0.96 -2.89; Ir -0.96 -0.96 -2.89; Ir 0.96 -0.96 2.89; Ir -0.96 0.96 2.89; Ir -2.89 0.96 0.96; Ir 2.89 -0.96 0.96; Ir 0.96 -2.89 0.96; Ir -0.96 2.89 0.96; Ir -2.89 -0.96 -0.96; Ir 2.89 0.96 -0.96; Ir 0.96 2.89 -0.96; Ir -0.96 -2.89 -0.96"}, "the highest saddle for travel in all three dimensions, in r²SCAN": {"on a hop in which": "the guest moves 1.27 Å", "form": "The guest lies 1.64 Å from the nearest site, which is one of Ir.", "guest's nearest atoms' distances, Å": {"Ir": [1.92, 1.92, 1.92, 2.47, 2.47, 2.47]}, "guest's Bader charge, e": -0.89, "guest's Bader volume, Å³": 6.8, "quanta of the guest's vibrations across the path, meV": [77, 77], "relaxation volume, Å³": 12.8, "strain energy of the fixed cell, eV": 0.13, "atoms around the guest (x y z from it, Å)": "Ir -0.44 -0.44 1.82; Ir 1.82 -0.44 -0.44; Ir -0.44 1.82 -0.44; Ir -0.40 -0.40 -2.41; Ir -2.41 -0.40 -0.40; Ir -0.40 -2.41 -0.40; Ir 1.58 1.58 1.58; Ir 1.55 1.55 -2.29; Ir -2.29 1.55 1.55; Ir 1.55 -2.29 1.55"}, "path": {"about": "These hops can be repeated without end, with any steps between forms that differ by under 0.35 Å, which are taken to have no barrier and aren't listed. Energies here are r²SCAN's with the quicker settings, which can be 0.1 eV or more off, over form A, which is the lowest. A form with no energy wasn't fully relaxed in DFT, and its shape may be a learned potential's.", "forms": {"A": {"energy, eV": 0.0, "form": "The guest lies 1.67 Å from the nearest site, which is one of Ir.", "guest's nearest atoms' distances, Å": {"Ir": [1.95, 1.95, 1.95, 1.95]}}, "B": {"energy, eV": 2.5, "form": "The guest lies 1.6 Å from the nearest site, which is one of Ir.", "guest's nearest atoms' distances, Å": {"Ir": [1.91, 1.91, 2.1, 2.1, 2.48, 2.48]}}}, "hops": [{"from": "A", "to": "B", "in which": "the guest moves 1.27 Å", "top, eV": 2.55}, {"from": "B", "to": "A", "in which": "the guest moves 1.27 Å", "top, eV": 2.55}]}, "run_times": ["a perfect crystal, relaxed in r²SCAN in VASP, 3 runs (1 atoms): 59 to 123 s each on 32 vCPUs (AMD EPYC, Intel Xeon).", "a perfect crystal, relaxed in PBEsol in VASP, 2 runs (1 atoms): 42 to 45 s each on 32 vCPUs (AMD EPYC).", "a perfect crystal, relaxed in RPBE in VASP, 2 runs (1 atoms): 52 to 57 s each on 32 vCPUs (AMD EPYC).", "a perfect crystal, relaxed in r²SCAN+rVV10 in VASP, 2 runs (1 atoms): 91 to 92 s each on 32 vCPUs (AMD EPYC).", "a reference gas, relaxed in r²SCAN in VASP, with its vibrations, 3 runs (2 to 3 atoms): 197 to 478 s each on 16 vCPUs (AMD EPYC).", "a reference gas, relaxed in PBEsol in VASP, with its vibrations, 3 runs (2 to 3 atoms): 195 to 297 s each on 16 vCPUs (AMD EPYC, Intel Xeon).", "a reference gas, relaxed in RPBE in VASP, with its vibrations, 3 runs (2 to 3 atoms): 90 to 297 s each on 16 vCPUs (AMD EPYC, Intel Xeon).", "a reference gas, relaxed in r²SCAN+rVV10 in VASP, with its vibrations, 3 runs (2 to 3 atoms): 550 to 1,077 s each on 16 vCPUs (AMD EPYC).", "single points in r²SCAN and r²SCAN+rVV10 in VASP, with Bader charges by critic2, and r²SCAN's levels on the fine mesh, 4 runs (108 to 109 atoms): 2,092 to 4,557 s each on 32 vCPUs (AMD EPYC, Intel Xeon).", "a PBEsol single point in VASP, on the coarse mesh, 4 runs (108 to 109 atoms): 671 to 966 s each on 16 vCPUs (AMD EPYC, Intel Xeon).", "a RPBE single point in VASP, on the coarse mesh, 4 runs (108 to 109 atoms): 690 to 1,156 s each on 16 vCPUs (AMD EPYC, Intel Xeon).", "a search for forms and paths with the learned potential PET-OMat-S 1.0, which only proposes structures (109 atoms): 552 s on 8 vCPUs (AMD EPYC).", "a search for forms and paths with the learned potential PET-MAD-S 1.6, which only proposes structures (109 atoms): 1,665 s on 8 vCPUs (AMD EPYC).", "the choice of the next runs, with any further paths from the learned potential PET-OMat-S 1.0, 7 runs: 2 to 29 s each on 4 vCPUs (AMD EPYC, Intel Xeon).", "a r²SCAN single point in VASP, to screen a proposed structure, 7 runs (109 atoms): 768 to 1,346 s each on 16 vCPUs (AMD EPYC, Intel Xeon).", "a r²SCAN relaxation in VASP, with the guest's force constants, 2 runs (109 atoms): 3,761 to 8,135 s each on 32 vCPUs (AMD EPYC, Intel Xeon).", "a r²SCAN search for a saddle in VASP, with the guest's force constants and a descent to its ends, 3 runs (109 atoms): 4,193 to 7,117 s each on 32 vCPUs (AMD EPYC, Intel Xeon).", "PBEsol single points in VASP, with and without spin, 2 runs (109 atoms): 2,429 to 2,996 s each on 16 vCPUs (AMD EPYC)."]}